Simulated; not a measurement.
{"series": "Pairs of an interstitial C with a defect on a site of Si in 4H-SiC, at the charge -1", "what_changes": "the partner", "about": "These values are gathered from the members' own records, and the series may have further members that aren't given here. A pair of members is compared in the methods that have both. The methods disagree on it if two put it in opposite orders, each by more than any stated margin, and it's otherwise too close to tell if one is within that margin. Signs are counted likewise. A percentage is null where the mean size is within the margin. Agreement between methods doesn't show that they're right.", "quantities": [{"quantity": "the relaxation volume with the Fermi level tied to the valence band's edge, in Å³", "methods_and_checks": ["Plane-wave PAW DFT, from supercells' stresses, with each method on its own lattice. Against measurements, and as a share of their mean size, HSE06 missed the volumes of 12 dopants in Si, Ge, GaAs and diamond by 20% on average, the pressure shifts of 16 levels in Si, Ge, GaAs and InP by 19%, and the traceless dipoles of 6 defects in Si and diamond by 26%, with every clear sign right. Most of those levels' shifts are largely the band's own. No other host was checked, and so no oxide or nitride."], "members": [{"member": "Al on a site of Si", "HSE06": 14.2, "DD-r²SCAN": 14.4, "r²SCAN": 14.4}, {"member": "As on a site of Si", "HSE06": 14.2, "DD-r²SCAN": 14.4, "r²SCAN": 14.7}, {"member": "B on a site of Si", "HSE06": 2.0, "DD-r²SCAN": 2.1, "r²SCAN": 2.2}, {"member": "Ga on a site of Si", "HSE06": 15.0, "DD-r²SCAN": 15.1, "r²SCAN": 15.2}, {"member": "Mg on a site of Si", "HSE06": 17.6, "DD-r²SCAN": 17.8, "r²SCAN": 17.8}, {"member": "P on a site of Si", "HSE06": 10.1, "DD-r²SCAN": 10.2, "r²SCAN": 10.4}, {"member": "Sc on a site of Si", "HSE06": 19.5, "DD-r²SCAN": 19.8, "r²SCAN": 19.8}, {"member": "Ti on a site of Si", "HSE06": 17.0, "DD-r²SCAN": 17.3, "r²SCAN": 17.3}, {"member": "vanadium on a site of Si", "HSE06": 13.7, "DD-r²SCAN": 13.9, "r²SCAN": 14.0}], "agreement": {"margin": 0.7, "all methods": {"on_each_member's_sign": {"agree": 9, "disagree": 0}, "on_each_pair's_order": {"agree": 30, "disagree": 0, "too_close_to_tell": 6}}, "DD-r²SCAN against HSE06": {"on_each_member's_sign": {"agree": 9, "disagree": 0}, "on_each_pair's_order": {"agree": 30, "disagree": 0, "too_close_to_tell": 6}, "mean_difference": 0.189, "mean_absolute_difference_as_percent_of_the_mean_size": 1.4, "mean_absolute_difference_in_changes_between_members_as_percent_of_their_mean_size": 1.6}, "r²SCAN against HSE06": {"on_each_member's_sign": {"agree": 9, "disagree": 0}, "on_each_pair's_order": {"agree": 31, "disagree": 0, "too_close_to_tell": 5}, "mean_difference": 0.278, "mean_absolute_difference_as_percent_of_the_mean_size": 2.0, "mean_absolute_difference_in_changes_between_members_as_percent_of_their_mean_size": 1.8}}}]}